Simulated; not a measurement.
{"formula": "CoNb2S4", "space_group": "Pnnm", "property": "altermagnetism and spin splitting", "method": {"name": "r²SCAN", "program": "dft", "known_error": "Its classing of a given order agreed with a second analysis for all 137 antiferromagnets in our tests, so it is as sure as the calculated order and structure."}, "notes": ["The remaining notes are on the crystal's structure and ground state.", "r²SCAN can give a metal moments that are too large, or that the real one lacks, and can choose the wrong order."], "caution": "The crystal's structure or ground state is in some doubt; see the notes after the results.", "values": {"is_altermagnet": false, "largest_spin_moment_within_a_sphere_μB": 2.04, "best_other_order_less_best_altermagnet_meV_per_magnetic_atom": -71}, "structure": {"cell": {"a": 5.809, "b": 11.946, "c": 3.368}, "sites": [["Co", "2a", 0, 0, 0], ["Nb", "4g", 0.0052, 0.2517, 0], ["S", "4g", 0.3289, 0.6195, 0], ["S", "4g", 0.3283, 0.8804, 0]], "relaxed_in": "r²SCAN", "starting_structure": "a guess, made by putting other elements into another crystal's structure, and relaxing or resizing it with learned potentials"}, "ground_state": {"method": "r²SCAN", "program": "dft", "energy_above_hull_meV_per_atom": 0, "magnetic_order": "antiferromagnetic"}, "notes_on_the_results": {"notes": ["In the calculated order, spins are opposed in all of the Co–Co pairs at 3.37 Å. The real crystal's pattern can be another.", "It isn't an altermagnet, since a translation takes one spin's atoms to the other's, which makes the two spins' bands the same at every k-point. Of the orders that were searched, the best altermagnet lies 71 meV per Co higher. That compares the best order of each sort on the structure and k-points of the search's rougher runs, and so leaves out what each gains by relaxing.", "The remaining notes are on the crystal's structure and ground state.", "The ground state's bands, in r²SCAN, touch or overlap only slightly, and that functional can close a real gap."]}}